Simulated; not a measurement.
{"formula": "Gd4Hf3O12", "space_group": "P-1", "property": "effective masses", "method": {"name": "r²SCAN without spin–orbit coupling or phonons, as the bare bands' conductivity masses, averaged over each edge's carriers at 300 K", "program": "The DFT code and BoltzTraP2 26.3.1", "known_error": "We have no test on magnets or on bands as narrow as its holes', whose masses depend strongly on the functional, and whose real carriers often hop as small polarons."}, "notes": ["A carrier's mass is the harmonic mean over directions.", "The distance to the next band is the least at one k-point, among the states within 0.1 eV of the edge.", "The moments are held in their order, which a real crystal may have lost at 300 K. Another order, even of nearly the same energy, can halve or double a heavy mass.", "Coordinates of k are in the reciprocal axes of the conventional cell.", "The remaining notes are on the crystal's structure and ground state.", "The gap in r²SCAN is typically 20 to 30% too narrow, by our tests.", "r²SCAN can choose the wrong magnetic order, or give one to a crystal that really has none."], "caution": "Some of these results are doubtful; see the notes after them.", "structure": {"cell": {"a": 6.396, "b": 6.508, "c": 12.81, "alpha": 99.17, "beta": 99.05, "gamma": 99.33}, "sites": [["Gd", "2i", 0.1164, 0.1319, 0.4005], ["Gd", "2i", 0.1909, 0.3876, 0.6822], ["Gd", "2i", 0.2071, 0.3903, 0.1811], ["Gd", "2i", 0.3561, 0.6975, 0.9493], ["Hf", "2i", 0.107, 0.1411, 0.9046], ["Hf", "2i", 0.3523, 0.669, 0.4485], ["Hf", "2i", 0.4898, 0.9923, 0.7463], ["O", "2i", 0.0612, 0.8363, 0.9618], ["O", "2i", 0.0661, 0.4095, 0.8435], ["O", "2i", 0.0943, 0.817, 0.4622], ["O", "2i", 0.0987, 0.4374, 0.3442], ["O", "2i", 0.1794, 0.0536, 0.7197], ["O", "2i", 0.1885, 0.0293, 0.2036], ["O", "2i", 0.3118, 0.3964, 0.0249], ["O", "2i", 0.3311, 0.4222, 0.533], ["O", "2i", 0.4197, 0.0736, 0.9034], ["O", "2i", 0.4294, 0.7059, 0.2974], ["O", "2i", 0.4275, 0.6852, 0.7784], ["O", "2i", 0.4832, 0.1213, 0.4099]], "relaxed_in": "r²SCAN", "starting_structure": "a guess, made by putting other elements into another crystal's structure, and relaxing or resizing it with learned potentials"}, "values": {"electron_mass_mₑ": 2.1, "electron_masses_by_direction_mₑ": {"at 11° from [01−1]": 1.6, "at 21° from the normal to the ac plane": 2.0, "at 12° from the normal to the bc plane": 3.4}, "electron_density_of_states_mass_mₑ": 1.7, "effective_density_of_conduction_states_at_300_K_per_cm3": 5.4e+19, "conduction_bottom_at": "Γ", "distance_to_the_next_conduction_band_of_its_spin_eV": 0.12, "hole_mass_mₑ": 14, "hole_masses_by_direction_mₑ": {"at 27° from [110]": 10, "at 5° from [101]": 13, "at 23° from the normal to the ac plane": 22}, "hole_density_of_states_mass_mₑ": 9.4, "effective_density_of_valence_states_at_300_K_per_cm3": 7.3e+20, "valence_top_at": "zone-boundary point k = (0, 0.5, −0.5)", "distance_to_the_next_valence_band_of_its_spin_eV": 0.03}, "ground_state": {"method": "r²SCAN", "program": "dft", "energy_above_hull_meV_per_atom": 15, "magnetic_order": "antiferromagnetic", "kind_of_order_is_decided_in_this_method": false}, "notes_on_the_results": {"notes": ["The conduction bottom may be gadolinium's empty 4f level, as it chiefly was in 13 of the 29 crystals with Gd and a gap over 4 eV whose edges we analysed. The electrons' masses then depend strongly on where that level falls, and in one repeat a second code's was nearly three times as heavy.", "The remaining notes are on the crystal's structure and ground state.", "The crystal lies 15 meV per atom above another structure of this formula, one built by analogy with a form of Y₄Zr₃O₁₂, in space group P-1 too but with its atoms arranged differently.", "The magnetic order is undecided, since the lowest states are too close to rank with confidence."]}, "run_times": {"this_property": ["r²SCAN single point with band energies, 8 runs (38 atoms, 100 k-points, spin-polarised): from 3.7 min (bands at 50 k-points) to 6.6 min (bands at 160 k-points) on 16 vCPUs (AMD EPYC), summing to 41 min.", "BoltzTraP2, band interpolation and Boltzmann transport (38 atoms, 34 bands, 378 irreducible k-points): 17 s on 4 vCPUs (AMD EPYC).", "Together these used 11 vCPU-hours."]}}